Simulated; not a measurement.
{"formula": "BaYGa", "space_group": "P4/nmm", "property": "orbital make-up of the electronic states", "method": {"name": "r²SCAN, with Löwdin's projections of the states", "program": "our DFT code", "known_error": "In our tests on 61 crystals, our DFT code and VASP agreed within 0.05 eV on a centre and 1 point on a share nine times in ten, but another choice of orbitals often changes a share by 10 to 60% of itself, and typically moves a centre by 0.1 eV, or by 0.3 for an early metal's d and 0.7 for a metal's p."}, "notes": ["Our DFT code projects the states on free atoms' orbitals, made orthogonal by Löwdin's method, and our own script averages over energy, so counts and shares are approximate.", "A shell's centre is the mean energy of the middle 80% of its filled states, over all its element's atoms, and its marks are the means around their 10% and 90% points. Its count includes its share of the bonds, so a formally empty shell has one too.", "Energies are from the Fermi level, and states are counted down to −17 eV. A shell may have gaps between its marks, so its centre is a mean and needn't be a level. Weight in a distant band can pull a mark far out, and the centre too.", "Densities of states are of both spins, and are converged to about 5%, except beside narrow peaks and in dips. Those at the Fermi level are averaged over about 0.1 eV, so beside a steep edge they take in its tail.", "The rest of the states lies in shells that aren't named, such as most elements' outer s, or in no orbital, as between the atoms. Most metals' empty p shells aren't projected on, so their neighbours' counts and shares take in part of that weight.", "The empty d shell of Ba is projected on for the shares, and not for the counts.", "The d shells of Ba and Y are wide enough to take in part of the neighbours' states, so their weight in the filled states and at the Fermi level can be too high.", "These states are calculated without spin–orbit coupling, which would split Ba 5p."], "structure": {"origin_choice": 2, "cell": {"a": 5.209, "c": 7.674}, "sites": [["Ba", "2c", 0.25, 0.25, 0.3756], ["Y", "2a", 0.75, 0.25, 0], ["Ga", "2c", 0.25, 0.25, 0.8076]], "relaxed_in": "r²SCAN", "starting_structure": "a guess, made by putting other elements into a known structure and scaling its cell"}, "values": {"filled_shells": {"Ba 5p": {"electrons_per_atom": 6.0, "centre_eV": -14.34, "lower_mark_eV": -14.6, "upper_mark_eV": -14.1}, "Y 4d": {"electrons_per_atom": 2.0, "centre_eV": -1.54, "lower_mark_eV": -5.3, "upper_mark_eV": -0.5}, "Ga 4s": {"electrons_per_atom": 1.4, "centre_eV": -5.8, "lower_mark_eV": -6.3, "upper_mark_eV": -4.9}, "Ga 4p": {"electrons_per_atom": 3.2, "centre_eV": -1.12, "lower_mark_eV": -2.2, "upper_mark_eV": -0.4}}, "states_at_the_fermi_level_per_eV_per_atom": 0.21, "mean_states_per_eV_per_atom_in_ranges_from_the_fermi_level": {"−1.5 to 0 eV": 0.9, "−0.3 to 0 eV": 0.19, "0 to 0.3 eV": 0.57, "0 to 1.5 eV": 0.89}, "shares_at_the_fermi_level_percent": {"Y 4d": 45, "Ga 4p": 27, "Ba 5d": 23, "the rest": 5}, "states_at_the_fermi_level_per_eV_per_atom_of_its_element": {"Ba 5d": 0.14, "Y 4d": 0.28, "Ga 4s": 0.001, "Ga 4p": 0.17}}, "ground_state": {"method": "r²SCAN", "program": "our DFT code", "energy_above_hull_meV_per_atom": 51, "magnetic_order": "none"}, "notes_on_the_results": {"notes": ["Within 1.5 eV of the Fermi level the density of states, per eV and atom and averaged over about 0.1 eV, is highest (1.83) at −0.75 eV. It stays above half of that from −1.13 to −0.43 eV. Within 1.5 eV of the Fermi level it is lowest (0.15) at −0.10 eV."]}, "run_times": {"this_property": ["Our DFT code, r²SCAN single point with density of states, 2 runs (6 atoms, 245 k-points, 1,521-point k-mesh for the density of states): 35 to 38 s each on 4 vCPUs (AMD EPYC).", "Of these, the runs added for the analysis of the shells (methods run: r²SCAN) used 2.3 vCPU-minutes.", "Of these, the runs added for the analysis of the Fermi level (methods run: r²SCAN) used 2.5 vCPU-minutes.", "A calculation may also rest on runs that weren't added for it."]}}